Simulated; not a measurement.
{"formula": "La5Ge3N9", "space_group": "Aea2", "property": "Bader charges", "method": {"name": "r²SCAN, with Bader's analysis of the density", "program": "our DFT code", "known_error": "In our tests on over 100 crystals, our DFT code's and VASP's mean charges of an element differed by 0.01 e in the median, and by about 0.3 e at most, in perchlorates, where our DFT code's match a calculation with all the electrons."}, "notes": ["Sites are numbered by element in the order of the structure's list, and are given only where an element's atoms differ by 0.05 e or more.", "A Bader charge is not an oxidation state: in a salt it's usually smaller, and in an alloy it also counts how the atoms share the space.", "Our own script averages the atoms' charges, and gives any maximum of the density on a bond between two like atoms of a non-metal or metalloid to those atoms.", "The remaining notes are on the crystal's structure and ground state.", "The gap in r²SCAN is typically 20 to 30% too narrow, by our tests."], "values": {"mean_charges_e": {"La": 1.92, "Ge": 1.98, "N": -1.73}, "charges_of_unlike_sites_e": {"La1": 1.88, "La2": 1.88, "La3": 1.94, "La4": 1.95, "La5": 1.96, "La6": 1.9, "Ge1": 1.93, "Ge2": 2.04, "Ge3": 1.97, "N1": -1.74, "N2": -1.74, "N3": -1.75, "N4": -1.73, "N5": -1.71, "N6": -1.71, "N7": -1.7, "N8": -1.75, "N9": -1.74}, "mean_basin_volumes_Å3": {"La": 19.4, "Ge": 9.0, "N": 15.3}}, "structure": {"cell": {"a": 16.454, "b": 11.774, "c": 10.812}, "sites": [["La", "4a", 0, 0, 0], ["La", "4a", 0, 0, 0.4128], ["La", "8b", 0.1111, 0.0003, 0.7046], ["La", "8b", 0.1258, 0.2384, 0.9346], ["La", "8b", 0.1298, 0.2431, 0.5056], ["La", "8b", 0.1613, 0.0138, 0.2094], ["Ge", "8b", 0.0156, 0.2597, 0.2093], ["Ge", "8b", 0.2268, 0.2711, 0.2153], ["Ge", "8b", 0.2483, 0.4651, 0.9622], ["N", "8b", 0.001, 0.1394, 0.5749], ["N", "8b", 0.0034, 0.3515, 0.349], ["N", "8b", 0.0511, 0.368, 0.7036], ["N", "8b", 0.1235, 0.2137, 0.1892], ["N", "8b", 0.1495, 0.0371, 0.4376], ["N", "8b", 0.15, 0.0318, 0.9639], ["N", "8b", 0.1998, 0.157, 0.693], ["N", "8b", 0.2344, 0.3965, 0.1146], ["N", "8b", 0.2451, 0.331, 0.3689]], "relaxed_in": "r²SCAN", "starting_structure": "a guess, made by putting other elements into another crystal's structure, and relaxing or resizing it with learned potentials"}, "ground_state": {"method": "r²SCAN", "program": "our DFT code", "energy_above_hull_meV_per_atom": 0, "magnetic_order": "none"}, "run_times": {"this_property": ["Our DFT code, r²SCAN single point with Bader charges (68 atoms, 48 k-points): 1.8 min on 16 vCPUs (Intel Xeon)."]}}